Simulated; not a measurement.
{"formula": "FrAsBrF3", "space_group": "C2/m", "property": "orbital make-up of the electronic states", "method": {"name": "r²SCAN, with Löwdin's projections of the states", "program": "our DFT code", "known_error": "In our tests on 61 crystals, our DFT code and VASP agreed within 0.05 eV on a centre and 1 point on a share nine times in ten, but another choice of orbitals often changes a share by 10 to 60% of itself, and typically moves a centre by 0.1 eV, or by 0.3 for an early metal's d and 0.7 for a metal's p."}, "notes": ["Our DFT code projects the states on free atoms' orbitals, made orthogonal by Löwdin's method, and our own script averages over energy, so counts and shares are approximate.", "A shell's centre is the mean energy of the middle 80% of its filled states, over all its element's atoms, and its marks are the means around their 10% and 90% points. Its count includes its share of the bonds, so a formally empty shell has one too.", "What a shell has below the lowest energy that is counted, as in the 2s bands of N, O and F, is left out, so its count can be short.", "Energies are from the valence-band top, and states are counted down to −12 eV, or −17 for As 4s. A shell may have gaps between its marks, so its centre is a mean and needn't be a level. Weight in a distant band can pull a mark far out, and the centre too.", "The shares of the highest filled and the lowest empty state are means over any states that are degenerate with them. Those within 0.3 eV can differ, since a flatter band nearby can outweigh that state.", "The rest of the states lies in shells that aren't named, such as most elements' outer s, or in no orbital, as between the atoms. Most metals' empty p shells aren't projected on, so their neighbours' counts and shares take in part of that weight.", "These states are calculated without spin–orbit coupling, which would split Br 4p.", "The remaining notes are on the crystal's structure and ground state.", "Nearly all the compounds of Fr from which the hull is built are copies of like elements' compounds, so a missing competing phase is likelier than usual.", "The gap of a halide in r²SCAN is typically 25 to 35% too narrow, by our tests."], "values": {"filled_shells": {"As 4s": {"electrons_per_atom": 1.6, "centre_eV": -7.9, "lower_mark_eV": -10.8, "upper_mark_eV": -1.7}, "As 4p": {"electrons_per_atom": 1.4, "centre_eV": -5.02, "lower_mark_eV": -6.7, "upper_mark_eV": -1.5}, "Br 4p": {"electrons_per_atom": 5.6, "centre_eV": -0.73, "lower_mark_eV": -1.6, "upper_mark_eV": -0.2}, "F 2p": {"electrons_per_atom": 5.6, "centre_eV": -4.87, "lower_mark_eV": -7.4, "upper_mark_eV": -3.4}}, "shares_within_0.3_eV_of_the_valence_band_top_percent": {"Br 4p": 83, "As 4s": 8, "F 2p": 5, "As 4p": 2, "the rest": 2}, "shares_within_0.3_eV_of_the_conduction_band_bottom_percent": {"As 4p": 63, "F 2p": 13, "Br 4p": 6, "the rest": 19}, "shares_of_the_highest_filled_state_percent": {"Br 4p": 86, "As 4s": 6, "F 2p": 4, "As 4p": 3, "the rest": 1}, "shares_of_the_lowest_empty_state_percent": {"As 4p": 64, "F 2p": 12, "Br 4p": 5, "the rest": 19}}, "structure": {"cell": {"a": 14.919, "b": 5.255, "c": 8.776, "beta": 120.56}, "sites": [["Fr", "4i", 0.0725, 0, 0.3274], ["As", "4i", 0.2993, 0, 0.8948], ["Br", "4i", 0.3486, 0, 0.2856], ["F", "4i", 0.2986, 0, 0.6901], ["F", "8j", 0.1047, 0.2619, 0.0234]], "relaxed_in": "r²SCAN", "starting_structure": "a guess, made by putting other elements into another crystal's structure, with its cell estimated from like compounds, by learned potentials and a fit to DFT's volumes"}, "ground_state": {"method": "r²SCAN", "program": "our DFT code", "energy_above_hull_meV_per_atom": 0, "magnetic_order": "none"}, "notes_on_the_results": {"notes": ["The remaining notes are on the crystal's structure and ground state.", "The crystal's relaxation began in space group P-1 with 12 atoms in the primitive cell, and ended within 0.03 Å of the higher symmetry of space group C2/m."]}, "run_times": {"this_property": ["Our DFT code, r²SCAN single point with density of states (12 atoms, 80 k-points, 768-point k-mesh for the density of states): 62 s on 16 vCPUs (Intel Xeon)."]}}